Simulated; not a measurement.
{"series": "added X (7.8 per nm², or 3/4 for each (1×1) cell of the unreconstructed face), on bare cubic TaN(100)", "what_changes": "the halogen X", "about": "These values are gathered from the members' own records, and the series may have further members that aren't given here. A pair of members is compared in the methods that have both. The methods disagree on it if two put it in opposite orders, each by more than any stated margin, and it's otherwise too close to tell if one is within that margin. Signs are counted likewise. A percentage is null where the mean size is within the margin. Agreement between methods doesn't show that they're right.", "quantities": [{"quantity": "the mean energy of 1/2 X₂(g) → X(surface), in eV", "methods_and_checks": ["r²SCAN+rVV10, on the lowest structures that a search on learned potentials and DFT's relaxations found. A mean or a change counts from the starting surface. RPBE and rev-vdW-DF2 are single points on the r²SCAN+rVV10 structures and lattice, and of those only rev-vdW-DF2 has dispersion. The cell keeps the untreated lattice, so a modified layer can be strained. Energies have no zero-point, thermal or spin–orbit terms, and none is a barrier. These values haven't been checked against measurements. "], "members": [{"member": "F", "note": "The added atoms lie on the surface, and break none of its back bonds. Its own record lists a doubt.", "r²SCAN+rVV10": -4.77, "RPBE": -4.16, "rev-vdW-DF2": -4.46}, {"member": "Cl", "note": "The added atoms lie on the surface, and break none of its back bonds. Its own record lists a doubt.", "r²SCAN+rVV10": -2.81, "RPBE": -2.08, "rev-vdW-DF2": -2.54}], "agreement": {"margin": 0.03, "all methods": {"on_each_member's_sign": {"agree": 2, "disagree": 0}, "on_each_pair's_order": {"agree": 1, "disagree": 0}}, "RPBE against r²SCAN+rVV10": {"on_each_member's_sign": {"agree": 2, "disagree": 0}, "on_each_pair's_order": {"agree": 1, "disagree": 0}, "mean_difference": 0.67, "mean_absolute_difference_as_percent_of_the_mean_size": 17.7, "mean_absolute_difference_in_changes_between_members_as_percent_of_their_mean_size": 6.1}, "rev-vdW-DF2 against r²SCAN+rVV10": {"on_each_member's_sign": {"agree": 2, "disagree": 0}, "on_each_pair's_order": {"agree": 1, "disagree": 0}, "mean_difference": 0.29, "mean_absolute_difference_as_percent_of_the_mean_size": 7.7, "mean_absolute_difference_in_changes_between_members_as_percent_of_their_mean_size": 2.0}}}, {"quantity": "the change of the work function, in eV", "methods_and_checks": ["r²SCAN+rVV10, on the lowest structures that a search on learned potentials and DFT's relaxations found. A mean or a change counts from the starting surface. RPBE and rev-vdW-DF2 are single points on the r²SCAN+rVV10 structures and lattice, and of those only rev-vdW-DF2 has dispersion. The cell keeps the untreated lattice, so a modified layer can be strained. Energies have no zero-point, thermal or spin–orbit terms, and none is a barrier. These values haven't been checked against measurements. "], "members": [{"member": "F", "note": "Its own record lists a doubt.", "r²SCAN+rVV10": 3.22, "RPBE": 3.11, "rev-vdW-DF2": 2.94}, {"member": "Cl", "note": "Its own record lists a doubt.", "r²SCAN+rVV10": 2.85, "RPBE": 2.77, "rev-vdW-DF2": 2.49}], "agreement": {"margin": 0.03, "all methods": {"on_each_member's_sign": {"agree": 2, "disagree": 0}, "on_each_pair's_order": {"agree": 1, "disagree": 0}}, "RPBE against r²SCAN+rVV10": {"on_each_member's_sign": {"agree": 2, "disagree": 0}, "on_each_pair's_order": {"agree": 1, "disagree": 0}, "mean_difference": -0.095, "mean_absolute_difference_as_percent_of_the_mean_size": 3.1, "mean_absolute_difference_in_changes_between_members_as_percent_of_their_mean_size": 8.1}, "rev-vdW-DF2 against r²SCAN+rVV10": {"on_each_member's_sign": {"agree": 2, "disagree": 0}, "on_each_pair's_order": {"agree": 1, "disagree": 0}, "mean_difference": -0.32, "mean_absolute_difference_as_percent_of_the_mean_size": 10.5, "mean_absolute_difference_in_changes_between_members_as_percent_of_their_mean_size": 21.6}}}, {"quantity": "the energy to take off TaX(g), in eV", "methods_and_checks": ["r²SCAN+rVV10. Each value is one local removal from the lowest structure that a search found, with ligands from within 5 Å. What stays behind was only relaxed, so a value is an upper bound, and can jump by several eV between members with the atom that was within reach and how well its hole heals. All the methods share those structures, so their agreement doesn't make such a jump a trend in etching. None has been checked against a measurement. RPBE and rev-vdW-DF2 are single points on the r²SCAN+rVV10 structures and lattice, and of those only rev-vdW-DF2 has dispersion. The cell keeps the untreated lattice, so a modified layer can be strained. Energies have no zero-point, thermal or spin–orbit terms, and none is a barrier."], "members": [{"member": "F", "note": "Bonds cut: 5 Ta–N. It had 1 of its 1 ligand already. Its own record lists a doubt.", "r²SCAN+rVV10": 8.0, "RPBE": 6.26, "rev-vdW-DF2": 7.76}, {"member": "Cl", "note": "Bonds cut: 5 Ta–N. It had 1 of its 1 ligand already. Its own record lists a doubt.", "r²SCAN+rVV10": 7.9, "RPBE": 6.02, "rev-vdW-DF2": 8.1}], "agreement": {"margin": 0.03, "all methods": {"on_each_member's_sign": {"agree": 2, "disagree": 0}, "on_each_pair's_order": {"agree": 0, "disagree": 1}}, "RPBE against r²SCAN+rVV10": {"on_each_member's_sign": {"agree": 2, "disagree": 0}, "on_each_pair's_order": {"agree": 1, "disagree": 0}, "mean_difference": -1.81, "mean_absolute_difference_as_percent_of_the_mean_size": 22.8, "mean_absolute_difference_in_changes_between_members_as_percent_of_their_mean_size": 140.0}, "rev-vdW-DF2 against r²SCAN+rVV10": {"on_each_member's_sign": {"agree": 2, "disagree": 0}, "on_each_pair's_order": {"agree": 0, "disagree": 1}, "mean_difference": -0.02, "mean_absolute_difference_as_percent_of_the_mean_size": 2.8, "mean_absolute_difference_in_changes_between_members_as_percent_of_their_mean_size": 440.0}}}, {"quantity": "the energy to take off TaX₅(g), in eV", "methods_and_checks": ["r²SCAN+rVV10. Each value is one local removal from the lowest structure that a search found, with ligands from within 5 Å. What stays behind was only relaxed, so a value is an upper bound, and can jump by several eV between members with the atom that was within reach and how well its hole heals. All the methods share those structures, so their agreement doesn't make such a jump a trend in etching. None has been checked against a measurement. RPBE and rev-vdW-DF2 are single points on the r²SCAN+rVV10 structures and lattice, and of those only rev-vdW-DF2 has dispersion. The cell keeps the untreated lattice, so a modified layer can be strained. Energies have no zero-point, thermal or spin–orbit terms, and none is a barrier."], "members": [{"member": "F", "note": "Bonds cut: 5 Ta–N and 4 Ta–F. It had 1 of its 5 ligands, and took 4 from other atoms. Its own record lists a doubt.", "r²SCAN+rVV10": 4.65, "RPBE": 2.21, "rev-vdW-DF2": 4.07}, {"member": "Cl", "note": "Bonds cut: 5 Ta–N and 4 Ta–Cl. It had 1 of its 5 ligands, and took 4 from other atoms. Its own record lists a doubt.", "r²SCAN+rVV10": 5.38, "RPBE": 2.02, "rev-vdW-DF2": 4.95}], "agreement": {"margin": 0.03, "all methods": {"on_each_member's_sign": {"agree": 2, "disagree": 0}, "on_each_pair's_order": {"agree": 0, "disagree": 1}}, "RPBE against r²SCAN+rVV10": {"on_each_member's_sign": {"agree": 2, "disagree": 0}, "on_each_pair's_order": {"agree": 0, "disagree": 1}, "mean_difference": -2.9, "mean_absolute_difference_as_percent_of_the_mean_size": 57.8, "mean_absolute_difference_in_changes_between_members_as_percent_of_their_mean_size": 126.0}, "rev-vdW-DF2 against r²SCAN+rVV10": {"on_each_member's_sign": {"agree": 2, "disagree": 0}, "on_each_pair's_order": {"agree": 1, "disagree": 0}, "mean_difference": -0.505, "mean_absolute_difference_as_percent_of_the_mean_size": 10.1, "mean_absolute_difference_in_changes_between_members_as_percent_of_their_mean_size": 20.5}}}]}